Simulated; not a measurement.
{"reaction": "MoCp2Cl2 + Si2H6 → MoHCp2Cl + SiH3SiH2Cl", "what": "Exchange of ligands in the gas: Cl on Mo changes places with H on the Si of Si2H6.", "abbreviations": {"Cp": "cyclopentadienyl, C5H5"}, "about": "One reaction of two uncharged molecules in the gas. The first is a precursor for atomic layer or chemical vapour deposition, a fragment of one or the product of its earlier exchanges, and the other a co-reactant, etchant, by-product or radical that it may meet. Such reactions run where doses overlap, and are only analogues of those on a surface. The reaction was listed by rule, so the same pair may react faster in another way, and its molecules may never have been made. Each is taken as a monomer, though some, such as BH3 and many of Al's, dimerise. Formulas show which atoms are joined, and no multiple bonds.", "method": {"program": "PySCF 2.15.1, in Gaussian basis sets with density fitting. Elements beyond Kr have scalar-relativistic core potentials, and lighter ones no relativity.", "search": "The learned potential OrbMol-v2 searched each molecule's shapes, conformers and spins. It sought the path from random guesses with the bonds half made, and by drawing the free molecules together, and followed each saddle down on both sides. Isomers of one complex are taken to interconvert freely.", "structures": "The lowest few forms of each molecule and the lowest path's saddles were relaxed in ωB97X-D3(BJ), in def2-TZVP with def2-SVP on C and H. So were that path's intermediates, and the reactants' complex and the deepest one where the potential binds them by over 34 kJ/mol, in one whole spin. That functional also gave the harmonic vibrations (by finite differences), the dipoles, the Mayer bond orders and the Hirshfeld charges, whose free atoms are spherical, spin-restricted Hartree–Fock ones.", "energies": "Single points on those structures in def2-TZVPD, with no counterpoise correction. ωB97M-V is the main method, and each molecule has the spin that is lowest in it. Open shells are unrestricted, and so is a singlet saddle, pair's complex or molecule with a partly filled d shell, where ωB97X-D3(BJ) finds that lower. Those states were tested for stability only in that functional, from which the others start. The d⁰ molecules of Cr, Ru and Os were tested too, unless a doubt says otherwise, but are taken as open shells only where all four functionals prefer that by 8 kJ/mol or more, since exact exchange favours it. Other singlet molecules are restricted and untested. r²SCAN has no exact exchange, and usually puts barriers too low. Spin–orbit coupling is left out, but for the levels of free O, OH and halogen atoms, which are from separate first-order PBE0 runs in our DFT code.", "thermal_terms": "Ideal gases at 1 bar, of rigid rotors with unscaled harmonic vibrations, each in one conformer. The entropy of modes under about 100 cm⁻¹ is damped by Grimme's formula. All the methods share these terms.", "rates": "Transition-state theory from the free reactants over each saddle, with Eckart's tunnelling. That is in series with their meeting, as hard spheres 5 Å across, and with the products' parting, by detailed balance with such a meeting (or for a single product, with its falling apart at kT/h). They're forward rates, in the limit of high pressure, with any complex in a steady state. An error of 10 kJ/mol changes one eightfold at 300 °C. The shared entropies' error can be tenfold too, and isn't in the spread."}, "known_errors": ["Against measurements on small molecules, ωB97M-V missed three of our five marks. Its reaction enthalpies are off by 7 kJ/mol on average (8%) in 27 cases with no transition metal, which passed, and by 20 (24%) in 14 with one, which missed. Its 16 rates of abstraction are off threefold on average, which passed. Its 12 other rates are off twentyfold, and their changes between like cases by 106%, which missed. The worst are its only two of transition metals: Ti(NMe2)4 with NH3 is ten million times too slow, for no known reason, and Fe(CO)4 with H2, which changes spin, 20,000 times too fast. Its 20 activation energies are off by 7 kJ/mol (42%), which missed. In that order CCSD(T), which lacks that Ti case, is off by 6%, 16%, elevenfold, eightfold and 21%. Four more cases have no calculated rate. Nearly all the rates are of silanes and germanes, and none is of Mo, W, Ru, Rh or Ir, nor of an exchange between centres, a silylation, an addition to an oxo or a transfer of O.", "In 47 random cases with a rate, most of them small, a separate search from other random starts gave one over ten times higher in 1 (2%), by 300,000 times, and over ten times lower in 2.", "DFT refines only the potential's lowest saddle for a stage, unless that fails. "], "molecules": {"MoCp2Cl2": {"spin": "singlet", "reacting_bonds": ["Mo–Cl 2.44 Å, order 0.91"], "charges_e": ["Mo +0.50"], "dipole_D": 7.45, "symmetry_number": 1}, "Si2H6": {"spin": "singlet", "reacting_bonds": ["Si–H 1.49 Å, order 0.95"], "charges_e": ["Si +0.20"], "dipole_D": 0.0, "symmetry_number": 6}, "MoHCp2Cl": {"spin": "singlet", "reacting_bonds": ["Mo–H 1.65 Å, order 0.84"], "charges_e": ["Mo +0.43"], "dipole_D": 5.06, "symmetry_number": 1}, "SiH3SiH2Cl": {"spin": "singlet", "reacting_bonds": ["Si–Cl 2.06 Å, order 1.11"], "charges_e": ["Si +0.25"], "dipole_D": 1.44, "symmetry_number": 1}}, "reaction_enthalpy_at_298_K_kJ_mol": {"ωB97M-V": -38.6, "PW6B95-D3(BJ)": -34.1, "PBE0-D3(BJ)": -43.0, "r²SCAN-D4": -39.1, "range": "8.9 kJ/mol, 23% of their mean size", "signs": "agree"}, "of_which_zero_point_kJ_mol": 2.4, "ωB97M-V_reaction_free_energy_at_1_bar_kJ_mol": {"100 °C": -40.8, "200 °C": -41.2, "300 °C": -41.4, "400 °C": -41.7}, "paths": [{"whole_spin": "singlet", "tries": 256, "path": "The lowest found. A lower one may exist.", "stages": [{"saddle_between": "the reactants' complex and the products' complex, by descents in DFT", "imaginary_mode_cm-1": "249i", "enthalpy_over_the_free_reactants_at_298_K_kJ_mol": {"ωB97M-V": 123.8, "PW6B95-D3(BJ)": 115.4, "PBE0-D3(BJ)": 125.5, "r²SCAN-D4": 128.0, "range": "12.6 kJ/mol, 10% of their mean size", "signs": "agree"}, "of_which_zero_point_kJ_mol": 4.9, "entropy_at_298_K_J_mol_K": -177.1, "parting": ["Mo–Cl 3.17 Å, order 0.34", "Si–H 1.49 Å, order 0.78"], "forming": ["Mo–H 2.39 Å, order 0.16", "Si–Cl 3.03 Å, order 0.13"], "charge_on_the_first_reactants_atoms_e": 0.18, "structure_Å": "Mo 0.00 0.00 0.00; C 0.56 0.38 -2.15; H 0.79 -0.40 -2.88; C -0.72 0.99 -1.97; H -1.67 0.71 -2.44; C -0.56 2.05 -1.06; H -1.37 2.65 -0.66; C 0.79 2.05 -0.61; H 1.20 2.71 0.15; C 1.50 1.01 -1.29; H 2.57 0.80 -1.21; C 0.05 -2.02 -0.99; H 0.37 -2.21 -2.01; C -1.31 -1.83 -0.56; H -2.19 -1.72 -1.19; C -1.30 -1.79 0.84; H -2.17 -1.57 1.46; C 0.04 -1.88 1.29; H 0.37 -1.81 2.33; C 0.91 -2.02 0.15; H 1.98 -2.18 0.18; Cl -3.04 0.84 0.30; Cl 1.60 0.58 1.76; Si -1.46 1.73 2.72; H -1.13 2.84 1.79; H -1.01 0.44 2.13; H -0.60 1.92 3.93; Si -3.71 1.59 3.29; H -4.56 2.48 2.47; H -4.17 0.18 3.21; H -3.87 2.01 4.72"}], "lowest_complexes_found": [{"what": "the products' complex", "enthalpy_over_the_free_reactants_at_298_K_kJ_mol": {"ωB97M-V": -69.6, "PW6B95-D3(BJ)": -68.3, "PBE0-D3(BJ)": -71.1, "r²SCAN-D4": -61.5, "range": "9.6 kJ/mol, 14% of their mean size", "signs": "agree"}, "entropy_at_298_K_J_mol_K": -168.9, "parting": ["Mo–Cl 4.64 Å, order 0.00", "Si–H 3.10 Å, order 0.00"], "forming": ["Mo–H 1.66 Å, order 0.82", "Si–Cl 2.08 Å, order 1.05"], "charge_on_the_first_reactants_atoms_e": 0.04}]}], "rates": {"°C": [100, 200, 300, 400], "log10_rate_constant_cm3_per_molecule_and_s": {"ωB97M-V": [-33.1, -29.3, -26.9, -25.1], "PW6B95-D3(BJ)": [-31.9, -28.4, -26.1, -24.5], "PBE0-D3(BJ)": [-33.3, -29.5, -27.0, -25.2], "r²SCAN-D4": [-33.7, -29.8, -27.2, -25.4], "range": [1.8, 1.4, 1.1, 0.9]}, "ωB97M-V_log10_chance_per_collision": [-23.6, -19.9, -17.4, -15.7], "ωB97M-V_limited_at_300_°C_by": "a saddle", "ωB97M-V_tunnelling_factor_at_the_highest_saddle": [1.0, 1.0, 1.0, 1.0]}, "run_times": ["search over shapes, conformers and spins, with the learned potential OrbMol-v2, 4 runs (8 to 23 atoms): 12 to 338 s each on 4 vCPUs (AMD EPYC, Intel Xeon).", "ωB97X-D3(BJ) relaxations and vibrations, and single points in four functionals, in PySCF (23 atoms): 3,498 s on 16 vCPUs (Intel Xeon).", "ωB97X-D3(BJ) relaxations and vibrations, and single points in four functionals, in PySCF, 2 runs (8 atoms): 60 to 114 s each on 4 vCPUs (AMD EPYC, Intel Xeon).", "ωB97X-D3(BJ) relaxations and vibrations, and single points in four functionals, in PySCF (23 atoms): 3,878 s on 8 vCPUs (AMD EPYC).", "search for a reaction's path, with the learned potential OrbMol-v2, 2 runs (31 atoms): 3,706 to 3,985 s each on 16 vCPUs (AMD EPYC).", "ωB97X-D3(BJ) saddle search and vibrations, and single points in four functionals, in PySCF (31 atoms): 22,958 s on 16 vCPUs (AMD EPYC).", "ωB97X-D3(BJ) relaxation of a complex, its vibrations, and single points in four functionals, in PySCF (31 atoms): 7,181 s on 16 vCPUs (Intel Xeon)."]}